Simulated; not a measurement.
{"series": "Wet etching by F⁻, with 6 further water molecules: Si–NHSiH₃, with NH₂ or OH on the centre", "what_changes": "the number of OH groups on the centre", "about": "These values are gathered from the members' own records, and the series may have further members that aren't given here. A pair of members is compared in the methods that have both. The methods disagree on it if two put it in opposite orders, each by more than any stated margin, and it's otherwise too close to tell if one is within that margin. Signs are counted likewise. A percentage is null where the mean size is within the margin. Agreement between methods doesn't show that they're right.", "quantities": [{"quantity": "the free-energy barrier at 25 °C, in kJ/mol, as the largest rise from the separate reactants, their complex or an intermediate", "methods_and_checks": ["Each cluster is a free molecule, whose name gives the bond that breaks after a dash, or as atoms 1 and 2 of its SMILES, and one step's rate isn't a film's etch rate. The functionals' values are def2-TZVPD single points by PySCF 2.15.1, in SMD water unless another continuum is named, on B3LYP-D4's structures, which a learned potential proposed, and with B3LYP-D4's vibrations. Any CCSD(T) is Psi4 1.11's DLPNO, with MP2's correction to the basis limit and ωB97M-V's solvation. The separate reactants are the cluster alone, and the etchant with its waters, each at 1 mol/L but for water, which is pure. Every method's barrier is along the path whose top is the lowest found by ωB97M-V, though it may start from a minimum beside that path, and every method's highest free energy is on that same path, which needn't be the lowest by the other methods. These calculations missed their check against measurements. ωB97M-V's barriers are 13 kJ/mol (17%) off on average for molecules in water, and order 49 of 53 clearly different pairs rightly, but its differences are about as far off as the measured ones are large. Against films' etch rates it's 27 kJ/mol (30%) off for Si, Ge and their compounds, and 44 (54%) too low for metals' oxides. It orders only 24 of 35 clear pairs of films rightly, and wrongly makes nitride faster than silica in dilute HF, and Ge slower than Si in H₂O₂."], "members": [{"member": "Si(NH₂)₂(OH)–NHSiH₃", "note": "Associative.", "ωB97M-V": 70.7, "PBE0-D3(BJ)": 60.1, "r²SCAN-D4": 53.2, "LC-ωPBE-D3(BJ)": 68.9, "ωB97M-V in C-PCM": 68.8}, {"member": "Si(OH)₃–NHSiH₃", "note": "Associative.", "ωB97M-V": 66.9, "PBE0-D3(BJ)": 57.0, "r²SCAN-D4": 48.0, "LC-ωPBE-D3(BJ)": 68.7, "ωB97M-V in C-PCM": 54.7}], "agreement": {"margin": 4.0, "all methods": {"on_each_member's_sign": {"agree": 2, "disagree": 0}, "on_each_pair's_order": {"agree": 0, "disagree": 0, "too_close_to_tell": 1}}, "PBE0-D3(BJ) against ωB97M-V": {"on_each_member's_sign": {"agree": 2, "disagree": 0}, "on_each_pair's_order": {"agree": 0, "disagree": 0, "too_close_to_tell": 1}, "mean_difference": -10.3, "mean_absolute_difference_as_percent_of_the_mean_size": 14.9, "mean_absolute_difference_in_changes_between_members_as_percent_of_their_mean_size": null}, "r²SCAN-D4 against ωB97M-V": {"on_each_member's_sign": {"agree": 2, "disagree": 0}, "on_each_pair's_order": {"agree": 0, "disagree": 0, "too_close_to_tell": 1}, "mean_difference": -18.2, "mean_absolute_difference_as_percent_of_the_mean_size": 26.5, "mean_absolute_difference_in_changes_between_members_as_percent_of_their_mean_size": null}, "LC-ωPBE-D3(BJ) against ωB97M-V": {"on_each_member's_sign": {"agree": 2, "disagree": 0}, "on_each_pair's_order": {"agree": 0, "disagree": 0, "too_close_to_tell": 1}, "mean_difference": 0.0, "mean_absolute_difference_as_percent_of_the_mean_size": 2.6, "mean_absolute_difference_in_changes_between_members_as_percent_of_their_mean_size": null}, "ωB97M-V in C-PCM against ωB97M-V": {"on_each_member's_sign": {"agree": 2, "disagree": 0}, "on_each_pair's_order": {"agree": 0, "disagree": 0, "too_close_to_tell": 1}, "mean_difference": -7.05, "mean_absolute_difference_as_percent_of_the_mean_size": 10.2, "mean_absolute_difference_in_changes_between_members_as_percent_of_their_mean_size": null}}}, {"quantity": "the path's highest free energy above the separate reactants at 25 °C, in kJ/mol", "methods_and_checks": ["Each cluster is a free molecule, whose name gives the bond that breaks after a dash, or as atoms 1 and 2 of its SMILES, and one step's rate isn't a film's etch rate. The functionals' values are def2-TZVPD single points by PySCF 2.15.1, in SMD water unless another continuum is named, on B3LYP-D4's structures, which a learned potential proposed, and with B3LYP-D4's vibrations. Any CCSD(T) is Psi4 1.11's DLPNO, with MP2's correction to the basis limit and ωB97M-V's solvation. The separate reactants are the cluster alone, and the etchant with its waters, each at 1 mol/L but for water, which is pure. Every method's barrier is along the path whose top is the lowest found by ωB97M-V, though it may start from a minimum beside that path, and every method's highest free energy is on that same path, which needn't be the lowest by the other methods. These calculations missed their check against measurements. ωB97M-V's barriers are 13 kJ/mol (17%) off on average for molecules in water, and order 49 of 53 clearly different pairs rightly, but its differences are about as far off as the measured ones are large. Against films' etch rates it's 27 kJ/mol (30%) off for Si, Ge and their compounds, and 44 (54%) too low for metals' oxides. It orders only 24 of 35 clear pairs of films rightly, and wrongly makes nitride faster than silica in dilute HF, and Ge slower than Si in H₂O₂."], "members": [{"member": "Si(NH₂)₂(OH)–NHSiH₃", "ωB97M-V": 70.7, "PBE0-D3(BJ)": 60.1, "r²SCAN-D4": 53.2, "LC-ωPBE-D3(BJ)": 68.9, "ωB97M-V in C-PCM": 68.8}, {"member": "Si(OH)₃–NHSiH₃", "ωB97M-V": 66.9, "PBE0-D3(BJ)": 57.0, "r²SCAN-D4": 48.0, "LC-ωPBE-D3(BJ)": 68.7, "ωB97M-V in C-PCM": 54.7}], "agreement": {"margin": 4.0, "all methods": {"on_each_member's_sign": {"agree": 2, "disagree": 0}, "on_each_pair's_order": {"agree": 0, "disagree": 0, "too_close_to_tell": 1}}, "PBE0-D3(BJ) against ωB97M-V": {"on_each_member's_sign": {"agree": 2, "disagree": 0}, "on_each_pair's_order": {"agree": 0, "disagree": 0, "too_close_to_tell": 1}, "mean_difference": -10.3, "mean_absolute_difference_as_percent_of_the_mean_size": 14.9, "mean_absolute_difference_in_changes_between_members_as_percent_of_their_mean_size": null}, "r²SCAN-D4 against ωB97M-V": {"on_each_member's_sign": {"agree": 2, "disagree": 0}, "on_each_pair's_order": {"agree": 0, "disagree": 0, "too_close_to_tell": 1}, "mean_difference": -18.2, "mean_absolute_difference_as_percent_of_the_mean_size": 26.5, "mean_absolute_difference_in_changes_between_members_as_percent_of_their_mean_size": null}, "LC-ωPBE-D3(BJ) against ωB97M-V": {"on_each_member's_sign": {"agree": 2, "disagree": 0}, "on_each_pair's_order": {"agree": 0, "disagree": 0, "too_close_to_tell": 1}, "mean_difference": 0.0, "mean_absolute_difference_as_percent_of_the_mean_size": 2.6, "mean_absolute_difference_in_changes_between_members_as_percent_of_their_mean_size": null}, "ωB97M-V in C-PCM against ωB97M-V": {"on_each_member's_sign": {"agree": 2, "disagree": 0}, "on_each_pair's_order": {"agree": 0, "disagree": 0, "too_close_to_tell": 1}, "mean_difference": -7.05, "mean_absolute_difference_as_percent_of_the_mean_size": 10.2, "mean_absolute_difference_in_changes_between_members_as_percent_of_their_mean_size": null}}}]}